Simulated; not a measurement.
{"series": "Ordered monolayers: R = octyl; hydroxylated monoclinic HfO₂(-111), with 2.3 terminal OH and 2.3 bridging OH per nm²; 2.29 molecules per nm²", "what_changes": "the head", "about": "These values are gathered from the members' own records, and the series may have further members that aren't given here. A pair of members is compared in the methods that have both. The methods disagree on it if two put it in opposite orders, each by more than any stated margin, and it's otherwise too close to tell if one is within that margin. Signs are counted likewise. A percentage is null where the mean size is within the margin. Agreement between methods doesn't show that they're right.", "quantities": [{"quantity": "the energy of the equation, per molecule, in eV", "methods_and_checks": ["Plane-wave PAW DFT in VASP 6.6.1, at 0 K with no vibrations. rev-vdW-DF2 relaxed the structures, and r²SCAN+rVV10, optB88-vdW and BEEF-vdW are single points on those. These calculations missed our marks against measured monolayers, as their changes of work function are off by 69 to 87%, mostly too negative, and their energies are unchecked. A second, harder search of 55 random layers found a packing over 0.1 eV lower for 3 of them, by up to 0.3 eV (16%). It moved their changes of work function, which depend strongly on the packing, by about 0.14 eV (12%) on average, and by up to 1.6 eV."], "members": [{"member": "O–H* + R–Si(OH)₃ → O–Si(OH)₂R* + H₂O", "note": "Protons moved as it relaxed. In each cell the molecules have given 1 to the face, where by the equation they give none. The values are of the relaxed structure. Protons have made water of 1 of the face's own O in each cell, which stays in the layer. One of the face's O has moved by 1.3 Å under the layer, and the values include that change of the face.", "rev-vdW-DF2": -2.12, "r²SCAN+rVV10": -2.29, "optB88-vdW": -2.46, "BEEF-vdW": -1.65}, {"member": "O–H* + R–SiMe₂(NMe₂) → O–SiMe₂R* + HNMe₂", "rev-vdW-DF2": -1.48, "r²SCAN+rVV10": -1.58, "optB88-vdW": -1.85, "BEEF-vdW": -1.4}], "agreement": {"margin": 0.1, "all methods": {"on_each_member's_sign": {"agree": 2, "disagree": 0}, "on_each_pair's_order": {"agree": 1, "disagree": 0}}, "r²SCAN+rVV10 against rev-vdW-DF2": {"on_each_member's_sign": {"agree": 2, "disagree": 0}, "on_each_pair's_order": {"agree": 1, "disagree": 0}, "mean_difference": -0.135, "mean_absolute_difference_as_percent_of_the_mean_size": 7.5, "mean_absolute_difference_in_changes_between_members_as_percent_of_their_mean_size": 10.9}, "optB88-vdW against rev-vdW-DF2": {"on_each_member's_sign": {"agree": 2, "disagree": 0}, "on_each_pair's_order": {"agree": 1, "disagree": 0}, "mean_difference": -0.355, "mean_absolute_difference_as_percent_of_the_mean_size": 19.7, "mean_absolute_difference_in_changes_between_members_as_percent_of_their_mean_size": 4.7}, "BEEF-vdW against rev-vdW-DF2": {"on_each_member's_sign": {"agree": 2, "disagree": 0}, "on_each_pair's_order": {"agree": 1, "disagree": 0}, "mean_difference": 0.275, "mean_absolute_difference_as_percent_of_the_mean_size": 15.3, "mean_absolute_difference_in_changes_between_members_as_percent_of_their_mean_size": 60.9}}}, {"quantity": "the change of work function, in eV", "methods_and_checks": ["Plane-wave PAW DFT in VASP 6.6.1, at 0 K with no vibrations. rev-vdW-DF2 relaxed the structures, and r²SCAN+rVV10, optB88-vdW and BEEF-vdW are single points on those. These calculations missed our marks against measured monolayers, as their changes of work function are off by 69 to 87%, mostly too negative, and their energies are unchecked. A second, harder search of 55 random layers found a packing over 0.1 eV lower for 3 of them, by up to 0.3 eV (16%). It moved their changes of work function, which depend strongly on the packing, by about 0.14 eV (12%) on average, and by up to 1.6 eV."], "members": [{"member": "O–H* + R–Si(OH)₃ → O–Si(OH)₂R* + H₂O", "note": "Protons moved as it relaxed. In each cell the molecules have given 1 to the face, where by the equation they give none. The values are of the relaxed structure. Protons have made water of 1 of the face's own O in each cell, which stays in the layer. One of the face's O has moved by 1.3 Å under the layer, and the values include that change of the face.", "rev-vdW-DF2": -1.33, "r²SCAN+rVV10": -1.32, "optB88-vdW": -1.33, "BEEF-vdW": -1.3}, {"member": "O–H* + R–SiMe₂(NMe₂) → O–SiMe₂R* + HNMe₂", "rev-vdW-DF2": -0.36, "r²SCAN+rVV10": -0.34, "optB88-vdW": -0.36, "BEEF-vdW": -0.33}], "agreement": {"margin": 0.3, "all methods": {"on_each_member's_sign": {"agree": 2, "disagree": 0}, "on_each_pair's_order": {"agree": 1, "disagree": 0}}, "r²SCAN+rVV10 against rev-vdW-DF2": {"on_each_member's_sign": {"agree": 2, "disagree": 0}, "on_each_pair's_order": {"agree": 1, "disagree": 0}, "mean_difference": 0.015, "mean_absolute_difference_as_percent_of_the_mean_size": 1.8, "mean_absolute_difference_in_changes_between_members_as_percent_of_their_mean_size": 1.0}, "optB88-vdW against rev-vdW-DF2": {"on_each_member's_sign": {"agree": 2, "disagree": 0}, "on_each_pair's_order": {"agree": 1, "disagree": 0}, "mean_difference": 0.0, "mean_absolute_difference_as_percent_of_the_mean_size": 0.0, "mean_absolute_difference_in_changes_between_members_as_percent_of_their_mean_size": 0.0}, "BEEF-vdW against rev-vdW-DF2": {"on_each_member's_sign": {"agree": 2, "disagree": 0}, "on_each_pair's_order": {"agree": 1, "disagree": 0}, "mean_difference": 0.03, "mean_absolute_difference_as_percent_of_the_mean_size": 3.6, "mean_absolute_difference_in_changes_between_members_as_percent_of_their_mean_size": 0.0}}}]}